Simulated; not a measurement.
{"formula": "Fr2S2", "space_group": "Immm", "property": "Bader charges", "method": {"name": "r²SCAN+rVV10, with Bader's analysis of the density", "program": "our DFT code", "known_error": "In our tests on over 100 crystals, our DFT code's and VASP's mean charges of an element differed by 0.01 e in the median, and by about 0.3 e at most, in perchlorates, where our DFT code's match a calculation with all the electrons."}, "notes": ["A Bader charge is not an oxidation state: in a salt it's usually smaller, and in an alloy it also counts how the atoms share the space.", "Our own script averages the atoms' charges, and gives any maximum of the density on a bond between two like atoms of a non-metal or metalloid to those atoms.", "The values leave out spin–orbit coupling.", "The remaining notes are on the crystal's structure and ground state.", "Nearly all the compounds of Fr from which the hull is built are copies of like elements' compounds, so a missing competing phase is likelier than usual.", "The gap in r²SCAN+rVV10 is typically 20 to 30% too narrow, by our tests."], "caution": "The crystal's structure or ground state is in some doubt; see the notes after the results.", "structure": {"cell": {"a": 5.124, "b": 7.603, "c": 8.94}, "sites": [["Fr", "4i", 0, 0, 0.2556], ["S", "4g", 0, 0.361, 0]], "relaxed_in": "r²SCAN+rVV10", "starting_structure": "a guess, made by putting other elements into another crystal's structure, with its cell estimated from like compounds, by learned potentials and a fit to DFT's volumes"}, "values": {"mean_charges_e": {"Fr": 0.8, "S": -0.8}, "mean_basin_volumes_Å3": {"Fr": 44.5, "S": 35.2}}, "ground_state": {"method": "r²SCAN+rVV10", "program": "our DFT code", "energy_above_hull_meV_per_atom": 9, "magnetic_order": "none"}, "notes_on_the_results": {"notes": ["The basins leave out 9% of the cell, where the density is under 0.001 electrons per bohr³.", "The remaining notes are on the crystal's structure and ground state.", "The crystal lies 9 meV per atom above another structure of this formula, one built by analogy with a form of NaS, in space group P6_3/mmc."]}, "run_times": {"this_property": ["Our DFT code, r²SCAN+rVV10 single point with Bader charges (4 atoms, 256 k-points): 32 s on 4 vCPUs (Intel Xeon)."]}}